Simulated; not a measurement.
{"formula": "NiAuSi2", "space_group": "P-3m1", "property": "plasma frequency and Fermi velocity", "method": {"name": "r²SCAN", "program": "The DFT code and BoltzTraP2 26.3.1", "known_error": "In our tests on 28 metals, its plasma frequencies missed the measured ones by 13% in the median and were mostly too high, most of all in the magnets Fe and FeSn, at 1.7 and 2.6 times the measured."}, "notes": ["BoltzTraP2 interpolated the bands from 394 irreducible k-points. The sums over the Fermi surface are at 300 K, without spin–orbit coupling. The plasma frequency is Drude's, unscreened. All electrons are taken to have one mean free path λ, which isn't calculated. Correlations that make electrons heavier are left out."], "values": {"plasma_frequency_eV": 6.2, "rms_fermi_velocity_1e5_m_per_s": 7.81, "resistivity_times_mean_free_path_1e-16_ohm_m2": 10.9, "lowest_plasma_frequency_eV": 4.25, "highest_plasma_frequency_eV": 6.98, "resistivity_times_mean_free_path_along_best_axis_1e-16_ohm_m2": 9.19, "resistivity_times_mean_free_path_along_worst_axis_1e-16_ohm_m2": 17.4}, "structure": {"cell": {"a": 3.671, "c": 5.073}, "sites": [["Ni", "1a", 0, 0, 0], ["Au", "1b", 0, 0, 0.5], ["Si", "2d", "1/3", "2/3", 0.1753]], "relaxed_in": "r²SCAN", "starting_structure": "a guess, made by putting other elements into another crystal's structure, and relaxing or resizing it with learned potentials"}, "ground_state": {"method": "r²SCAN", "program": "dft", "energy_above_hull_meV_per_atom": 77, "magnetic_order": "none"}, "notes_on_the_results": {"notes": ["The plasma frequency is 6.98 eV in the ab plane and 4.25 along c, with a root mean square of 6.20. On their own k-mesh, these sums have 0.36 states per eV and atom at the Fermi level.", "The resistivity times λ is 9.19 × 10⁻¹⁶ Ω m² in the ab plane and 17.4 along c, with a harmonic mean of 10.9."]}, "run_times": {"this_property": ["r²SCAN single point with band energies, 3 runs (4 atoms, 864 k-points): from 9 s (bands at 161 k-points) to 13 s (bands at 394 k-points) on 4 vCPUs (AMD EPYC), summing to 33 s.", "BoltzTraP2, band interpolation and Boltzmann transport, 2 runs (4 atoms, 4 bands): 10 s (161 irreducible k-points) and 13 s (394 irreducible k-points) on 4 vCPUs (AMD EPYC).", "Together these used 3.7 vCPU-minutes."]}}